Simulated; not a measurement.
{"material": "P2/c InNbO₄(010) on I-42m Zr₃GeO₈(001)", "family": "junctions of semiconductors and insulators", "design": {"substrate": "Zr3GeO8", "film": "InNbO4", "fit": 1}, "method": "One abrupt interface between two stoichiometric slabs in vacuum, at 0 K, with the film strained to the substrate. Indices are on the axes of each space group's standard setting. Each crystal was relaxed beforehand in r²SCAN+rVV10 in VASP. The learned potential PET-MAD ranked its faces and endings, and with D3 chose the arrangement, and but for magnetic metals and some other magnets set the film's thinning and inner displacements and each slab's far face, which DFT holds as they are. r²SCAN+rVV10 in our DFT code (PAW, 480 eV, dipole correction) relaxed up to 6 Å on each side of the interface, and the same atoms of each slab alone, for up to three pairs of endings. The values are those of the pair with the highest work of separation less the cost of its two cuts, which is the potential's less what the bare slabs gain in DFT. Band edges are those of the unstrained bulk crystals in HSE06, plus any spin–orbit shift from r²SCAN in VASP, lined up by the atoms' potentials in each slab's middle, and followed to the interface along any field there.", "check_against_measurements": {"summary": "The valence offsets were compared with published measurements on 103 pairs, whatever face was measured, and the conduction offsets on 40, many of them derived from measured gaps. They were 0.91 and 0.93 eV off (root mean square). Half of the valence offsets were within 0.38 eV, but 19 missed by over 1 eV, and the worst by 3.9 eV. Sorted afterwards, those with a face that is said to be made neutral by a partly filled plane, or with a warning of a field, did no better than predicting no change, and those with a gap of over 6 eV were about 1.2 eV off. The work and the dipole are unchecked. About a fifth of the library was added after this comparison: most of its magnets, ordered alloys and semimetals, every crystal of over 24 atoms, and those with Pr, Nd or a noble gas.", "properties": {"valence offset": {"bar": "missed, with a mean error in a change of 0.92 eV, against a bar of 0.35 and 1.76 for predicting no change", "least_change_taken_as_resolved": "0.95 eV"}, "conduction offset": {"bar": "missed, with a mean error in a change of 0.70 eV, against a bar of 0.35 and 1.42 for predicting no change", "least_change_taken_as_resolved": "0.95 eV"}}}, "known_limit": "Our DFT code often warns that a k-mesh, which is shifted off Γ, lacks the crystal's symmetry. For 107 bulk crystals with that warning, the HSE06 gaps were within 0.1 eV of VASP's. Its effect on the slabs is untested.", "warnings": ["Nothing tests how far the two crystals would react in time, or whether this interface could be grown. Other faces, endings or oxygen contents can give very different values."], "substrate": {"formula": "Zr3GeO8", "space_group": "I-42m", "lattice_lengths_A": [5.009, 5.009, 10.454], "face": "(001)", "cells_in_the_ending": 1, "outer_planes_before_relaxing": "O₂, ZrGe at 0.9 Å, O₂ at 1.9 Å, O₂ at 2.6 Å", "on_the_relaxed_bare_face": "each element's outermost atom lies at a depth of 0.0 Å for O, 0.7 Å for Ge and 0.9 Å for Zr", "hse06_gap_eV": 5.72, "r2scan_rvv10_gap_without_spin_orbit_coupling_eV": 4.58, "spin_orbit_coupling_included": true, "bare_ionisation_energy_eV": 8.65, "bare_electron_affinity_eV": 2.94}, "film": {"formula": "InNbO4", "space_group": "P2/c", "lattice_lengths_A": [4.849, 5.783, 5.146], "face": "(010)", "cells_in_the_ending": 1, "outer_planes_before_relaxing": "O₂, In at 0.4 Å, Nb at 1.2 Å, O₂ at 1.6 Å", "on_the_relaxed_bare_face": "each element's outermost atom lies at a depth of 0.0 Å for O, 0.6 Å for In and 1.1 Å for Nb", "note": "The lattice lengths are the unstrained crystal's, and the bare levels the strained film's.", "hse06_gap_eV": 4.87, "r2scan_rvv10_gap_without_spin_orbit_coupling_eV": 3.82, "spin_orbit_coupling_included": true, "bare_ionisation_energy_eV": 8.08, "bare_electron_affinity_eV": 3.21}, "fit": "1 cell of InNbO₄(010) on 1 of Zr₃GeO₈(001), with [001] along [100], in 25.1 Å² and 96 atoms; the film is strained by +3.4% and −2.8% in the plane and −0.7% along its normal", "values": {"valence_offset_eV": -0.01, "conduction_offset_eV": -0.86, "work_of_separation_J_per_m2": 2.37, "shortest_distance_across_A": 2.22, "interface_dipole_eV": -0.58, "alignment": "between types I and II, as the two valence edges are nearly level"}, "standard_errors": {"interface_dipole_eV": 0.08, "shortest_distance_across_A": 0.02}, "definitions": {"valence_offset_eV": "The film's valence edge less the substrate's.", "conduction_offset_eV": "The film's conduction edge less the substrate's.", "work_of_separation_J_per_m2": "The energy to part the interface into two relaxed slabs, with the film still strained.", "shortest_distance_across_A": "The shortest distance between an atom of the substrate and one of the film.", "interface_dipole_eV": "How far joining raises the film's levels against the substrate's, from where a common vacuum level puts them.", "standard_errors": "Rough allowances for tied endings, a field in a slab, charge in r²SCAN's bands or a semimetal's gap on the k-mesh. They aren't statistical, and leave out the method's own error."}, "search": ["the learned potential PET-MAD, with D3's dispersion, relaxed 32 placings of 2 pairs of endings, and has a work of separation of 2.35 J/m² for this one", "Zr₃GeO₈ ends, before relaxing and in one cell of its face, in O₂, ZrGe at 0.9 Å, O₂ at 1.9 Å, O₂ at 2.6 Å", "InNbO₄ ends, before relaxing and in one cell of its face, in O₂, In at 0.4 Å, Nb at 1.2 Å, O₂ at 1.6 Å"], "other_endings": ["in the same DFT with Zr₃GeO₈ ending in O₂, Zr₂ at 1.0 Å, O₂ at 1.9 Å, O₂ at 2.6 Å, which ranks 0.01 J/m² behind: valence offset −0.01 eV, conduction offset −0.86 eV, dipole −0.75 eV and work of separation 2.36 J/m², with a bare ionisation energy of 8.82 eV for Zr₃GeO₈ and In–O nearest across (its joined cell's furthest atom, of Zr, moved 0.15 Å)", "another pair of endings ties with the first, in this ranking or in the potential's alone, so its values could have come first"], "bonding": "shortest distance across 2.22 Å (In–O, the film's atom first); contacts within 1.17 times their covalent radii and 0.7 Å of both atoms' shortest: In–O 8.0 per nm² at 2.22–2.23 Å, O–Zr 8.0 per nm² at 2.30–2.31 Å", "structure": {"cell_A": [[5.009, 0.0, 0.0], [0.0, 5.009, 0.0], [0.0, 0.0, 56.0]], "symbols": "O O Zr Zr O O O O Zr Ge O O O O Zr Zr O O O O Zr Ge O O O O Zr Zr O O O O Zr Ge O O O O Zr Zr O O O O Zr Ge O O O O In Nb O O O O Nb In O O O O In Nb O O O O Nb In O O O O In Nb O O O O Nb In O O O O In Nb O O O O Nb In O O", "substrate_atoms": 48, "positions_from_the_learned_potential_A": [[1.16, 1.18, 6.62], [3.84, 3.85, 6.62], [5.0, 2.51, 7.58], [2.5, 0.01, 7.58], [3.5, 1.51, 8.47], [1.5, 3.51, 8.47], [1.07, 1.08, 9.3], [3.94, 3.93, 9.3], [2.5, 2.51, 10.18], [5.01, 0.0, 10.21], [1.08, 3.93, 11.12], [3.93, 1.08, 11.12], [3.49, 3.49, 11.86], [1.52, 1.52, 11.86], [2.5, 0.0, 12.82], [0.0, 2.5, 12.82], [0.99, 4.02, 13.77], [4.02, 0.99, 13.77], [3.57, 3.57, 14.49], [1.44, 1.44, 14.49], [0.0, 0.0, 15.43], [2.5, 2.5, 15.43], [3.57, 1.44, 16.37], [1.44, 3.57, 16.37], [0.99, 0.99, 17.09], [4.02, 4.02, 17.09], [0.0, 2.5, 18.04], [2.5, 0.0, 18.04], [3.49, 1.52, 18.99], [1.52, 3.49, 18.99], [1.07, 1.07, 19.72], [3.94, 3.94, 19.72], [2.5, 2.5, 20.66], [0.0, 0.0, 20.66], [1.07, 3.94, 21.59], [3.94, 1.07, 21.59], [3.49, 3.48, 22.33], [1.52, 1.53, 22.33], [2.51, 0.0, 23.24], [0.01, 2.51, 23.3], [1.0, 4.07, 24.21], [4.0, 0.97, 24.21], [3.66, 3.53, 25.0], [1.33, 1.52, 25.0], [5.0, 0.02, 25.9], [2.5, 2.52, 25.88], [3.42, 1.28, 26.73], [1.58, 3.77, 26.74], [3.47, 1.33, 49.38], [1.54, 3.72, 49.38], [0.0, 0.02, 48.78], [2.51, 2.53, 48.31], [0.99, 1.44, 47.72], [4.03, 3.61, 47.72], [1.55, 3.6, 46.6], [3.47, 1.45, 46.6], [0.0, 2.52, 46.06], [2.51, 0.02, 45.39], [4.24, 3.82, 44.95], [0.78, 1.23, 44.95], [3.29, 1.23, 43.64], [1.73, 3.82, 43.64], [0.01, 0.02, 43.23], [2.51, 2.53, 42.51], [0.94, 1.46, 42.0], [4.07, 3.6, 42.0], [1.57, 3.6, 40.87], [3.45, 1.45, 40.87], [0.0, 2.53, 40.36], [2.51, 0.02, 39.64], [4.23, 3.82, 39.22], [0.79, 1.23, 39.23], [3.29, 1.23, 37.89], [1.73, 3.82, 37.9], [0.01, 0.02, 37.48], [2.51, 2.53, 36.76], [0.94, 1.46, 36.25], [4.07, 3.6, 36.25], [1.57, 3.6, 35.13], [3.45, 1.45, 35.12], [0.0, 2.53, 34.61], [2.51, 0.02, 33.89], [4.23, 3.82, 33.48], [0.79, 1.23, 33.48], [3.29, 1.23, 32.18], [1.73, 3.83, 32.19], [0.01, 0.02, 31.73], [2.51, 2.52, 31.06], [0.97, 1.44, 30.5], [4.05, 3.62, 30.5], [1.52, 3.58, 29.46], [3.49, 1.48, 29.46], [0.0, 2.53, 28.82], [2.5, 0.02, 28.31], [4.21, 3.86, 27.73], [0.79, 1.18, 27.73]], "relaxed_positions_A": [[1.16, 1.18, 6.62], [3.84, 3.85, 6.62], [5.0, 2.51, 7.58], [2.5, 0.01, 7.58], [3.5, 1.51, 8.47], [1.5, 3.51, 8.47], [1.07, 1.08, 9.3], [3.94, 3.93, 9.3], [2.5, 2.51, 10.18], [5.01, 0.0, 10.21], [1.08, 3.93, 11.12], [3.93, 1.08, 11.12], [3.49, 3.49, 11.86], [1.52, 1.52, 11.86], [2.5, 0.0, 12.82], [0.0, 2.5, 12.82], [0.99, 4.02, 13.77], [4.02, 0.99, 13.77], [3.57, 3.57, 14.49], [1.44, 1.44, 14.49], [0.0, 0.0, 15.43], [2.5, 2.5, 15.43], [3.57, 1.44, 16.37], [1.44, 3.57, 16.37], [0.99, 0.99, 17.09], [4.02, 4.02, 17.09], [0.0, 2.5, 18.04], [2.5, 0.0, 18.04], [3.49, 1.52, 18.99], [1.52, 3.49, 18.99], [1.07, 1.07, 19.72], [3.94, 3.94, 19.72], [2.5, 2.5, 20.66], [0.0, 0.0, 20.66], [1.07, 3.95, 21.58], [3.93, 1.06, 21.58], [3.49, 3.48, 22.33], [1.52, 1.53, 22.33], [2.51, 0.0, 23.24], [0.01, 2.51, 23.31], [1.0, 4.07, 24.21], [4.01, 0.97, 24.21], [3.66, 3.52, 25.0], [1.34, 1.52, 25.0], [5.01, 0.01, 25.91], [2.5, 2.52, 25.89], [3.43, 1.27, 26.74], [1.58, 3.77, 26.74], [3.47, 1.33, 49.39], [1.54, 3.72, 49.39], [-0.0, 0.02, 48.8], [2.5, 2.52, 48.32], [0.99, 1.44, 47.73], [4.02, 3.6, 47.73], [1.54, 3.6, 46.61], [3.47, 1.45, 46.61], [-0.0, 2.52, 46.07], [2.51, 0.02, 45.4], [4.23, 3.82, 44.96], [0.78, 1.23, 44.96], [3.29, 1.23, 43.65], [1.73, 3.82, 43.65], [0.0, 0.02, 43.24], [2.5, 2.52, 42.52], [0.94, 1.45, 42.01], [4.07, 3.59, 42.01], [1.56, 3.6, 40.88], [3.45, 1.45, 40.88], [-0.0, 2.52, 40.37], [2.51, 0.02, 39.65], [4.23, 3.82, 39.23], [0.78, 1.23, 39.24], [3.29, 1.23, 37.9], [1.73, 3.82, 37.91], [0.0, 0.02, 37.49], [2.5, 2.52, 36.77], [0.94, 1.45, 36.26], [4.07, 3.59, 36.26], [1.56, 3.6, 35.14], [3.45, 1.45, 35.13], [-0.0, 2.52, 34.62], [2.51, 0.02, 33.9], [4.23, 3.82, 33.49], [0.78, 1.23, 33.49], [3.29, 1.23, 32.19], [1.72, 3.82, 32.19], [0.0, 0.02, 31.74], [2.51, 2.52, 31.07], [0.97, 1.42, 30.5], [4.04, 3.62, 30.5], [1.51, 3.57, 29.46], [3.49, 1.47, 29.46], [0.0, 2.52, 28.82], [2.5, 0.02, 28.32], [4.21, 3.86, 27.72], [0.8, 1.19, 27.73]], "largest_force_eV_per_A": 0.019}, "run_times": ["structure search with the learned potential PET-MAD and D3 (96 atoms): 173 s on 16 vCPUs (AMD EPYC).", "r²SCAN+rVV10 potentials and edges of a bulk crystal in our DFT code, 2 runs (12 atoms): 7 to 9 s each on 16 vCPUs (AMD EPYC, Intel Xeon).", "HSE06 band edges of a bulk crystal in our DFT code, 2 runs (12 atoms): 10 to 13 s each on 16 vCPUs (AMD EPYC).", "r²SCAN+rVV10 relaxation of a slab in our DFT code, 5 runs (48 to 96 atoms): 44 to 533 s each on 16 vCPUs (AMD EPYC, Intel Xeon).", "r²SCAN+rVV10 single point of a slab in our DFT code, 5 runs (48 to 96 atoms): 15 to 99 s each on 16 vCPUs (AMD EPYC, Intel Xeon)."]}